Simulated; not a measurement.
{"material": "Fm-3m BaO(100) on I-42d AgGaTe₂(103)", "family": "junctions of semiconductors and insulators", "design": {"substrate": "AgGaTe2", "film": "BaO", "fit": 1}, "method": "One abrupt interface between two stoichiometric slabs in vacuum, at 0 K, with the film strained to the substrate. Indices are on the axes of each space group's standard setting. Each crystal was relaxed beforehand in r²SCAN+rVV10 in VASP. The learned potential PET-MAD ranked its faces and endings, and with D3 chose the arrangement, and but for magnetic metals and some other magnets set the film's thinning and inner displacements and each slab's far face, which DFT holds as they are. r²SCAN+rVV10 in our DFT code (PAW, 480 eV, dipole correction) relaxed up to 6 Å on each side of the interface, and the same atoms of each slab alone, for up to three pairs of endings. The values are those of the pair with the highest work of separation less the cost of its two cuts, which is the potential's less what the bare slabs gain in DFT. Band edges are those of the unstrained bulk crystals in HSE06, plus any spin–orbit shift from r²SCAN in VASP, lined up by the atoms' potentials in each slab's middle, and followed to the interface along any field there.", "check_against_measurements": {"summary": "The valence offsets were compared with published measurements on 103 pairs, whatever face was measured, and the conduction offsets on 40, many of them derived from measured gaps. They were 0.91 and 0.93 eV off (root mean square). Half of the valence offsets were within 0.38 eV, but 19 missed by over 1 eV, and the worst by 3.9 eV. Sorted afterwards, those with a face that is said to be made neutral by a partly filled plane, or with a warning of a field, did no better than predicting no change, and those with a gap of over 6 eV were about 1.2 eV off. The work and the dipole are unchecked. About a fifth of the library was added after this comparison: most of its magnets, ordered alloys and semimetals, every crystal of over 24 atoms, and those with Pr, Nd or a noble gas.", "properties": {"valence offset": {"bar": "missed, with a mean error in a change of 0.92 eV, against a bar of 0.35 and 1.76 for predicting no change", "least_change_taken_as_resolved": "0.95 eV"}, "conduction offset": {"bar": "missed, with a mean error in a change of 0.70 eV, against a bar of 0.35 and 1.42 for predicting no change", "least_change_taken_as_resolved": "0.95 eV"}}}, "known_limit": "Our DFT code often warns that a k-mesh, which is shifted off Γ, lacks the crystal's symmetry. For 107 bulk crystals with that warning, the HSE06 gaps were within 0.1 eV of VASP's. Its effect on the slabs is untested.", "warnings": ["Nothing tests how far the two crystals would react in time, or whether this interface could be grown. Other faces, endings or oxygen contents can give very different values."], "caution": "Some of these results are doubtful; see the notes after them.", "substrate": {"formula": "AgGaTe2", "space_group": "I-42d", "lattice_lengths_A": [6.32, 6.32, 12.068], "face": "(103)", "cells_in_the_ending": 1, "outer_planes_before_relaxing": "Ag, Te at 0.4 Å, Ag at 0.8 Å, Te at 1.2 Å", "on_the_relaxed_bare_face": "each element's outermost atom lies at a depth of 0.0 Å for Te, 0.8 Å for Ag and 2.0 Å for Ga", "hse06_gap_eV": 1.06, "r2scan_rvv10_gap_without_spin_orbit_coupling_eV": 0.77, "spin_orbit_coupling_included": true, "bare_ionisation_energy_eV": 5.29, "bare_electron_affinity_eV": 4.23}, "film": {"formula": "BaO", "space_group": "Fm-3m", "lattice_lengths_A": [5.516, 5.516, 5.516], "face": "(100)", "cells_in_the_ending": 1, "outer_planes_before_relaxing": "BaO, BaO at 2.8 Å", "on_the_relaxed_bare_face": "each element's outermost atom lies at a depth of 0.0 Å for Ba and 0.1 Å for O", "note": "The lattice lengths are the unstrained crystal's, and the bare levels the strained film's.", "hse06_gap_eV": 3.23, "r2scan_rvv10_gap_without_spin_orbit_coupling_eV": 2.27, "spin_orbit_coupling_included": true, "bare_ionisation_energy_eV": 4.18, "bare_electron_affinity_eV": 0.96}, "fit": "9 cells of BaO(100) on 2 of AgGaTe₂(103), with [011] along [3-1-1], in 142.0 Å² and 238 atoms; the film is strained by +4.8% and −1.0% in the plane and −1.0% along its normal", "values": {"valence_offset_eV": -0.65, "conduction_offset_eV": 1.52, "work_of_separation_J_per_m2": 0.47, "shortest_distance_across_A": 2.11, "interface_dipole_eV": -1.75, "alignment": "straddling (type I), with the lower conduction edge in AgGaTe₂ and the higher valence edge in AgGaTe₂"}, "standard_errors": {}, "definitions": {"valence_offset_eV": "The film's valence edge less the substrate's.", "conduction_offset_eV": "The film's conduction edge less the substrate's.", "work_of_separation_J_per_m2": "The energy to part the interface into two relaxed slabs, with the film still strained.", "shortest_distance_across_A": "The shortest distance between an atom of the substrate and one of the film.", "interface_dipole_eV": "How far joining raises the film's levels against the substrate's, from where a common vacuum level puts them."}, "search": ["the learned potential PET-MAD, with D3's dispersion, relaxed 32 placings of 2 pairs of endings, and has a work of separation of 0.51 J/m² for this one", "AgGaTe₂ ends, before relaxing and in one cell of its face, in Ag, Te at 0.4 Å, Ag at 0.8 Å, Te at 1.2 Å", "BaO ends, before relaxing and in one cell of its face, in BaO, BaO at 2.8 Å"], "other_endings": ["in the same DFT with AgGaTe₂ ending in Te, Ga at 0.5 Å, Te at 0.9 Å, Ga at 1.3 Å, which ranks 0.03 J/m² behind: valence offset −0.97 eV, conduction offset +1.20 eV, dipole −2.39 eV and work of separation 0.44 J/m², with a bare ionisation energy of 5.61 eV for AgGaTe₂ and O–Te nearest across (its joined cell's furthest atom, of Ga, moved 1.58 Å; less sure, for a rearranged joined cell)"], "bonding": "shortest distance across 2.11 Å (O–Ag, the film's atom first); contacts within 1.17 times their covalent radii and 0.7 Å of both atoms' shortest: O–Ag 1.4 per nm² at 2.11–2.13 Å, Ba–Te 3.5 per nm² at 3.41–4.06 Å, Ba–Ag 0.7 per nm² at 4.08 Å", "structure": {"cell_A": [[3.16, 11.237, 0.0], [-12.639, 0.0, 0.0], [0.0, 0.0, 56.0]], "symbols": "Te Ga Te Ga Te Ag Te Ag Te Ga Te Ga Te Ag Te Ag Te Ga Te Ga Te Ag Te Ag Te Ga Te Ga Te Ag Te Ag Te Ga Te Ga Te Ag Te Ag Te Ga Te Ga Te Ag Te Ag Te Ga Te Ga Te Ag Te Ag Te Ga Te Ga Te Ag Te Ag Te Ga Te Ga Te Ag Te Ag Te Ga Te Ga Te Ag Te Ag Te Ga Te Ga Te Ag Te Ag Te Ga Te Ga Te Ag Te Ag Te Ga Te Ga Te Ag Te Ag Te Ga Te Ga Te Ag Te Ag Ba O Ba O Ba O Ba O Ba O Ba O Ba O Ba O Ba O Ba O Ba O Ba O Ba O Ba O Ba O Ba O Ba O Ba O Ba O Ba O Ba O Ba O Ba O Ba O Ba O Ba O Ba O Ba O Ba O Ba O Ba O Ba O Ba O Ba O Ba O Ba O Ba O Ba O Ba O Ba O Ba O Ba O Ba O Ba O Ba O Ba O Ba O Ba O Ba O Ba O Ba O Ba O Ba O Ba O Ba O Ba O Ba O Ba O Ba O Ba O Ba O Ba O Ba O", "substrate_atoms": 112, "positions_from_the_learned_potential_A": [[-1.7, 5.27, 6.73], [-6.83, 3.59, 8.06], [-1.46, 1.16, 7.71], [-3.53, 10.48, 9.03], [-4.83, 8.27, 8.78], [-2.99, 6.12, 9.0], [-4.81, 3.96, 9.66], [-3.09, 1.78, 9.91], [-7.78, 10.76, 10.52], [-6.3, 8.57, 10.93], [-7.83, 6.49, 11.34], [-6.3, 4.38, 11.79], [-1.59, 2.35, 12.23], [-6.32, 0.1, 12.63], [-4.85, 9.2, 13.06], [-3.16, 7.05, 13.48], [-4.74, 4.82, 13.85], [-3.16, 2.77, 14.33], [-4.63, 0.63, 14.76], [-6.32, 9.72, 15.18], [-7.9, 7.67, 15.66], [-6.32, 5.43, 16.03], [-1.69, 3.29, 16.45], [-6.32, 1.15, 16.88], [-4.74, 10.15, 17.24], [-3.16, 8.1, 17.72], [-4.63, 5.96, 18.15], [-3.16, 3.81, 18.57], [-4.74, 1.77, 19.06], [-6.32, 10.77, 19.42], [-8.01, 8.62, 19.85], [-6.32, 6.48, 20.27], [-1.58, 4.24, 20.63], [-6.32, 2.19, 21.12], [-1.47, 0.05, 21.54], [-3.16, 9.15, 21.97], [-4.74, 7.1, 22.45], [-3.16, 4.86, 22.82], [-4.85, 2.72, 23.24], [-3.16, 0.57, 23.66], [-7.9, 9.57, 24.03], [-6.32, 7.53, 24.51], [-7.79, 5.38, 24.94], [-6.26, 3.27, 25.37], [-1.59, 1.2, 25.85], [-3.08, 10.18, 26.32], [-4.85, 8.02, 26.67], [-2.92, 5.88, 27.27], [-4.69, 3.71, 27.45], [-2.97, 1.72, 28.06], [-7.92, 10.87, 28.56], [-6.85, 8.54, 28.22], [-8.08, 6.82, 29.61], [-6.93, 4.48, 28.92], [-1.84, 2.17, 30.32], [-3.03, 11.19, 30.74], [-8.02, 5.27, 6.73], [-0.51, 3.59, 8.06], [-7.78, 1.16, 7.71], [2.79, 10.48, 9.03], [1.49, 8.27, 8.78], [-9.31, 6.12, 9.0], [-11.13, 3.96, 9.66], [-9.41, 1.78, 9.91], [-1.46, 10.76, 10.52], [0.02, 8.57, 10.93], [-1.51, 6.49, 11.34], [0.02, 4.38, 11.79], [-7.91, 2.35, 12.23], [0.0, 0.1, 12.63], [1.47, 9.2, 13.06], [-9.48, 7.05, 13.48], [-11.06, 4.82, 13.85], [-9.48, 2.77, 14.33], [-10.95, 0.63, 14.76], [0.0, 9.72, 15.18], [-1.58, 7.67, 15.66], [0.0, 5.43, 16.03], [-8.01, 3.29, 16.45], [0.0, 1.15, 16.88], [1.58, 10.15, 17.24], [-9.48, 8.1, 17.72], [-10.95, 5.96, 18.15], [-9.48, 3.81, 18.57], [-11.06, 1.77, 19.06], [0.0, 10.77, 19.42], [-1.69, 8.62, 19.85], [0.0, 6.48, 20.27], [-7.9, 4.24, 20.63], [0.0, 2.19, 21.12], [-7.79, 0.05, 21.54], [-9.48, 9.15, 21.97], [1.58, 7.1, 22.45], [-9.48, 4.86, 22.82], [-11.17, 2.72, 23.24], [-9.48, 0.57, 23.66], [-1.58, 9.57, 24.03], [0.0, 7.53, 24.51], [-1.47, 5.38, 24.94], [0.01, 3.24, 25.35], [-7.82, 1.15, 25.71], [-9.47, 10.2, 26.25], [1.52, 7.98, 26.65], [-9.22, 5.84, 27.27], [-11.01, 3.69, 27.39], [-9.46, 1.57, 27.68], [-1.49, 10.8, 28.53], [-0.45, 8.46, 28.25], [-1.58, 6.66, 29.59], [-0.52, 4.19, 29.05], [-7.88, 1.99, 29.67], [-10.2, 1.0, 30.86], [-6.76, 6.06, 49.27], [-5.35, 3.54, 49.14], [-5.35, 3.56, 46.58], [-6.76, 6.06, 46.64], [-6.76, 6.06, 43.83], [-5.35, 3.56, 43.83], [-5.35, 3.56, 41.1], [-6.76, 6.06, 41.1], [-6.76, 6.06, 38.37], [-5.35, 3.56, 38.37], [-5.3, 3.55, 35.66], [-6.76, 6.08, 35.62], [-2.87, 4.75, 32.8], [-5.45, 3.74, 33.11], [2.02, 7.31, 49.27], [-9.21, 4.79, 49.14], [-9.21, 4.81, 46.58], [2.01, 7.31, 46.64], [2.02, 7.3, 43.83], [-9.21, 4.81, 43.83], [-9.21, 4.81, 41.1], [2.02, 7.3, 41.1], [2.02, 7.3, 38.37], [-9.21, 4.81, 38.37], [-9.23, 4.84, 35.66], [-10.59, 7.28, 35.58], [-6.64, 6.01, 32.89], [-9.26, 4.89, 33.1], [-1.84, 8.55, 49.27], [-0.44, 6.04, 49.14], [-0.44, 6.06, 46.58], [-1.85, 8.56, 46.64], [-1.84, 8.55, 43.83], [-0.44, 6.06, 43.83], [-0.44, 6.06, 41.1], [-1.84, 8.55, 41.1], [-1.84, 8.55, 38.37], [-0.44, 6.06, 38.37], [-0.44, 6.02, 35.62], [-1.85, 8.57, 35.59], [-10.47, 7.19, 32.81], [-0.46, 6.09, 33.1], [-7.81, 2.31, 49.27], [-3.24, 11.04, 49.14], [-3.24, 11.05, 46.58], [-7.82, 2.31, 46.64], [-7.81, 2.31, 43.83], [-3.25, 11.05, 43.83], [-3.25, 11.05, 41.1], [-7.81, 2.31, 41.1], [-7.81, 2.31, 38.37], [-3.25, 11.05, 38.37], [-3.25, 11.02, 35.57], [-7.82, 2.27, 35.61], [-3.86, 1.02, 32.95], [-3.26, 11.06, 32.87], [0.97, 3.56, 49.27], [-10.27, 1.05, 49.14], [-10.27, 1.07, 46.58], [0.96, 3.56, 46.64], [0.97, 3.56, 43.83], [-10.27, 1.06, 43.83], [-10.27, 1.06, 41.1], [0.97, 3.56, 41.1], [0.97, 3.56, 38.37], [-10.27, 1.06, 38.37], [-10.31, 1.05, 35.57], [0.97, 3.55, 35.59], [-7.8, 2.53, 33.02], [-10.46, 1.19, 32.96], [-2.9, 4.81, 49.27], [-1.49, 2.3, 49.14], [-1.49, 2.31, 46.58], [-2.9, 4.81, 46.64], [-2.89, 4.81, 43.83], [-1.49, 2.31, 43.83], [-1.49, 2.31, 41.1], [-2.89, 4.81, 41.1], [-2.89, 4.81, 38.37], [-1.49, 2.31, 38.37], [-1.47, 2.28, 35.66], [-2.91, 4.84, 35.61], [0.86, 3.63, 32.86], [-1.54, 2.51, 33.17], [-5.71, 9.8, 49.27], [-4.3, 7.29, 49.14], [-4.3, 7.31, 46.58], [-5.71, 9.81, 46.64], [-5.7, 9.8, 43.83], [-4.3, 7.3, 43.83], [-4.3, 7.3, 41.1], [-5.7, 9.8, 41.1], [-5.7, 9.8, 38.37], [-4.3, 7.3, 38.37], [-4.25, 7.26, 35.62], [-5.7, 9.86, 35.52], [-1.74, 8.45, 32.84], [-4.43, 7.47, 33.08], [3.07, 11.05, 49.27], [-8.16, 8.54, 49.14], [-8.16, 8.56, 46.58], [3.07, 11.05, 46.64], [3.07, 11.05, 43.83], [-8.16, 8.55, 43.83], [-8.16, 8.55, 41.1], [3.07, 11.05, 41.1], [3.07, 11.05, 38.37], [-8.16, 8.55, 38.37], [-8.15, 8.53, 35.62], [3.06, 11.07, 35.61], [-5.71, 9.66, 32.89], [-8.31, 8.75, 33.1], [-3.95, 1.06, 49.27], [0.62, 9.79, 49.14], [0.62, 9.81, 46.58], [-3.95, 1.07, 46.64], [-3.95, 1.06, 43.83], [0.62, 9.8, 43.83], [0.62, 9.8, 41.1], [-3.95, 1.06, 41.1], [-3.95, 1.06, 38.37], [0.62, 9.8, 38.37], [0.64, 9.73, 35.63], [-3.99, 1.07, 35.61], [2.98, 10.95, 32.84], [0.48, 9.96, 33.1]], "relaxed_positions_A": [[-1.7, 5.27, 6.73], [-6.83, 3.59, 8.06], [-1.46, 1.16, 7.71], [-3.53, 10.48, 9.03], [-4.83, 8.27, 8.78], [-2.99, 6.12, 9.0], [-4.81, 3.96, 9.66], [-3.09, 1.78, 9.91], [-7.78, 10.76, 10.52], [-6.3, 8.57, 10.93], [-7.83, 6.49, 11.34], [-6.3, 4.38, 11.79], [-1.59, 2.35, 12.23], [-6.32, 0.1, 12.63], [-4.85, 9.2, 13.06], [-3.16, 7.05, 13.48], [-4.74, 4.82, 13.85], [-3.16, 2.77, 14.33], [-4.63, 0.63, 14.76], [-6.32, 9.72, 15.18], [-7.9, 7.67, 15.66], [-6.32, 5.43, 16.03], [-1.69, 3.29, 16.45], [-6.32, 1.15, 16.88], [-4.74, 10.15, 17.24], [-3.16, 8.1, 17.72], [-4.63, 5.96, 18.15], [-3.16, 3.81, 18.57], [-4.74, 1.77, 19.06], [-6.32, 10.77, 19.42], [-8.01, 8.62, 19.85], [-6.32, 6.48, 20.27], [-1.58, 4.24, 20.63], [-6.32, 2.19, 21.12], [-1.47, 0.05, 21.54], [-3.16, 9.15, 21.97], [-4.74, 7.1, 22.45], [-3.16, 4.86, 22.82], [-4.85, 2.72, 23.24], [-3.16, 0.57, 23.66], [-7.9, 9.57, 24.03], [-6.32, 7.53, 24.51], [-7.79, 5.38, 24.94], [-6.23, 3.29, 25.4], [-1.59, 1.2, 25.84], [-3.06, 10.18, 26.34], [-4.86, 8.03, 26.68], [-2.89, 5.9, 27.28], [-4.67, 3.73, 27.46], [-2.9, 1.74, 28.12], [-7.88, 10.89, 28.51], [-6.87, 8.53, 28.24], [-8.14, 6.84, 29.6], [-6.94, 4.54, 28.83], [-1.84, 2.18, 30.44], [-3.12, 11.24, 30.76], [-8.02, 5.27, 6.73], [-0.51, 3.59, 8.06], [-7.78, 1.16, 7.71], [2.79, 10.48, 9.03], [1.49, 8.27, 8.78], [-9.31, 6.12, 9.0], [-11.13, 3.96, 9.66], [-9.41, 1.78, 9.91], [-1.46, 10.76, 10.52], [0.02, 8.57, 10.93], [-1.51, 6.49, 11.34], [0.02, 4.38, 11.79], [-7.91, 2.35, 12.23], [0.0, 0.1, 12.63], [1.47, 9.2, 13.06], [-9.48, 7.05, 13.48], [-11.06, 4.82, 13.85], [-9.48, 2.77, 14.33], [-10.95, 0.63, 14.76], [0.0, 9.72, 15.18], [-1.58, 7.67, 15.66], [0.0, 5.43, 16.03], [-8.01, 3.29, 16.45], [0.0, 1.15, 16.88], [1.58, 10.15, 17.24], [-9.48, 8.1, 17.72], [-10.95, 5.96, 18.15], [-9.48, 3.81, 18.57], [-11.06, 1.77, 19.06], [0.0, 10.77, 19.42], [-1.69, 8.62, 19.85], [0.0, 6.48, 20.27], [-7.9, 4.24, 20.63], [0.0, 2.19, 21.12], [-7.79, 0.05, 21.54], [-9.48, 9.15, 21.97], [1.58, 7.1, 22.45], [-9.48, 4.86, 22.82], [-11.17, 2.72, 23.24], [-9.48, 0.57, 23.66], [-1.58, 9.57, 24.03], [0.0, 7.53, 24.51], [-1.47, 5.38, 24.94], [0.0, 3.23, 25.37], [-7.78, 1.16, 25.68], [-9.48, 10.21, 26.26], [1.48, 8.0, 26.65], [-9.24, 5.86, 27.25], [-11.02, 3.68, 27.4], [-9.41, 1.58, 27.66], [-1.5, 10.82, 28.55], [-0.51, 8.47, 28.26], [-1.56, 6.63, 29.6], [-0.51, 4.14, 29.09], [-7.91, 2.08, 29.67], [-10.17, 1.05, 30.9], [-6.77, 6.05, 49.27], [-5.37, 3.54, 49.15], [-5.37, 3.56, 46.59], [-6.78, 6.06, 46.65], [-6.77, 6.05, 43.84], [-5.37, 3.55, 43.84], [-5.37, 3.55, 41.11], [-6.77, 6.05, 41.11], [-6.77, 6.05, 38.37], [-5.37, 3.55, 38.37], [-5.32, 3.56, 35.68], [-6.77, 6.07, 35.59], [-2.94, 4.8, 32.86], [-5.46, 3.69, 33.14], [2.0, 7.3, 49.27], [-9.23, 4.79, 49.15], [-9.23, 4.81, 46.59], [2.0, 7.3, 46.65], [2.01, 7.3, 43.84], [-9.23, 4.8, 43.84], [-9.23, 4.8, 41.11], [2.01, 7.3, 41.11], [2.01, 7.3, 38.37], [-9.23, 4.8, 38.37], [-9.24, 4.83, 35.67], [-10.61, 7.29, 35.55], [-6.7, 6.0, 32.92], [-9.26, 4.87, 33.12], [-1.86, 8.55, 49.27], [-0.45, 6.04, 49.15], [-0.45, 6.06, 46.59], [-1.86, 8.55, 46.65], [-1.86, 8.55, 43.84], [-0.45, 6.05, 43.84], [-0.45, 6.05, 41.11], [-1.86, 8.55, 41.11], [-1.86, 8.55, 38.37], [-0.45, 6.05, 38.37], [-0.45, 6.03, 35.64], [-1.87, 8.58, 35.56], [-10.53, 7.22, 32.87], [-0.46, 6.08, 33.11], [-7.83, 2.31, 49.27], [-3.26, 11.03, 49.15], [-3.26, 11.05, 46.59], [-7.83, 2.31, 46.65], [-7.82, 2.31, 43.84], [-3.26, 11.05, 43.84], [-3.26, 11.05, 41.11], [-7.82, 2.31, 41.11], [-7.82, 2.31, 38.37], [-3.26, 11.05, 38.37], [-3.26, 11.01, 35.61], [-7.83, 2.26, 35.62], [-3.91, 1.02, 32.98], [-3.28, 11.06, 32.88], [0.95, 3.56, 49.27], [-10.28, 1.04, 49.15], [-10.28, 1.06, 46.59], [0.95, 3.56, 46.65], [0.95, 3.55, 43.84], [-10.28, 1.06, 43.84], [-10.28, 1.06, 41.11], [0.95, 3.55, 41.11], [0.95, 3.55, 38.37], [-10.28, 1.06, 38.37], [-10.31, 1.05, 35.61], [0.95, 3.55, 35.56], [-7.8, 2.47, 33.06], [-10.45, 1.12, 32.98], [-2.91, 4.8, 49.27], [-1.5, 2.29, 49.15], [-1.5, 2.31, 46.59], [-2.92, 4.81, 46.65], [-2.91, 4.8, 43.84], [-1.5, 2.31, 43.84], [-1.5, 2.31, 41.11], [-2.91, 4.8, 41.11], [-2.91, 4.8, 38.37], [-1.5, 2.31, 38.37], [-1.48, 2.29, 35.65], [-2.92, 4.82, 35.56], [0.89, 3.65, 32.89], [-1.51, 2.43, 33.12], [-5.72, 9.8, 49.27], [-4.31, 7.29, 49.15], [-4.31, 7.31, 46.59], [-5.72, 9.8, 46.65], [-5.72, 9.8, 43.84], [-4.31, 7.3, 43.84], [-4.31, 7.3, 41.11], [-5.72, 9.8, 41.11], [-5.72, 9.8, 38.37], [-4.31, 7.3, 38.37], [-4.28, 7.27, 35.64], [-5.71, 9.84, 35.51], [-1.76, 8.46, 32.87], [-4.39, 7.39, 33.09], [3.06, 11.05, 49.27], [-8.17, 8.54, 49.15], [-8.17, 8.55, 46.59], [3.05, 11.05, 46.65], [3.06, 11.05, 43.84], [-8.18, 8.55, 43.84], [-8.18, 8.55, 41.11], [3.06, 11.05, 41.11], [3.06, 11.05, 38.37], [-8.18, 8.55, 38.37], [-8.16, 8.53, 35.64], [3.04, 11.07, 35.58], [-5.74, 9.64, 32.9], [-8.26, 8.69, 33.11], [-3.96, 1.06, 49.27], [0.6, 9.78, 49.15], [0.6, 9.8, 46.59], [-3.97, 1.06, 46.65], [-3.96, 1.06, 43.84], [0.6, 9.8, 43.84], [0.6, 9.8, 41.11], [-3.96, 1.06, 41.11], [-3.96, 1.06, 38.37], [0.6, 9.8, 38.37], [0.62, 9.74, 35.64], [-3.99, 1.07, 35.59], [2.99, 10.95, 32.88], [0.5, 9.91, 33.11]], "largest_force_eV_per_A": 0.037}, "notes_on_the_results": {"warnings": ["The joined cell has rearranged, moving an atom of Ag in AgGaTe₂ by 2.7 Å, and another search could end elsewhere."]}, "run_times": ["structure search with the learned potential PET-MAD and D3 (238 atoms): 748 s on 16 vCPUs (AMD EPYC).", "r²SCAN+rVV10 potentials and edges of a bulk crystal in our DFT code, 2 runs (2 to 8 atoms): 4 to 8 s each on 16 vCPUs (AMD EPYC).", "HSE06 band edges of a bulk crystal in our DFT code, 2 runs (2 to 8 atoms): 5 to 13 s each on 16 vCPUs (AMD EPYC).", "r²SCAN+rVV10 relaxation of a slab in our DFT code, 6 runs (112 to 238 atoms): 231 to 3,862 s each on 16 vCPUs (Intel Xeon).", "r²SCAN+rVV10 single point of a slab in our DFT code, 5 runs (112 to 238 atoms): 112 to 1,016 s each on 16 vCPUs (Intel Xeon)."]}